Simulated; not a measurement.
{"formula": "Hf2PTe", "space_group": "P6_3/mmc", "property": "orbital make-up of the electronic states", "method": {"name": "r²SCAN, with Löwdin's projections of the states", "program": "our DFT code", "known_error": "In our tests on 61 crystals, our DFT code and VASP agreed within 0.05 eV on a centre and 1 point on a share nine times in ten, but another choice of orbitals often changes a share by 10 to 60% of itself, and typically moves a centre by 0.1 eV, or by 0.3 for an early metal's d and 0.7 for a metal's p."}, "notes": ["Our DFT code projects the states on free atoms' orbitals, made orthogonal by Löwdin's method, and our own script averages over energy, so counts and shares are approximate.", "A shell's centre is the mean energy of the middle 80% of its filled states, over all its element's atoms, and its marks are the means around their 10% and 90% points. Its count includes its share of the bonds, so a formally empty shell has one too.", "Energies are from the Fermi level, and states are counted down to −17 eV. A shell may have gaps between its marks, so its centre is a mean and needn't be a level. Weight in a distant band can pull a mark far out, and the centre too.", "Densities of states are of both spins, and are converged to about 5%, except beside narrow peaks and in dips. Those at the Fermi level are averaged over about 0.1 eV, so beside a steep edge they take in its tail.", "The rest of the states lies in shells that aren't named, such as most elements' outer s, or in no orbital, as between the atoms. Most metals' empty p shells aren't projected on, so their neighbours' counts and shares take in part of that weight.", "These states are calculated without spin–orbit coupling, which would split Hf 5d and Te 5p."], "values": {"filled_shells": {"Hf 5d": {"electrons_per_atom": 3.3, "centre_eV": -3.54, "lower_mark_eV": null, "upper_mark_eV": -0.7}, "P 3p": {"electrons_per_atom": 3.7, "centre_eV": -4.93, "lower_mark_eV": -6.7, "upper_mark_eV": -3.6}, "Te 5s": {"electrons_per_atom": 1.7, "centre_eV": -12.94, "lower_mark_eV": -13.8, "upper_mark_eV": -10.9}, "Te 5p": {"electrons_per_atom": 4.4, "centre_eV": -4.58, "lower_mark_eV": -6.6, "upper_mark_eV": -2.7}}, "states_at_the_fermi_level_per_eV_per_atom": 0.34, "mean_states_per_eV_per_atom_in_ranges_from_the_fermi_level": {"−1.5 to 0 eV": 0.32, "−0.3 to 0 eV": 0.33, "0 to 0.3 eV": 0.34, "0 to 1.5 eV": 0.6}, "shares_at_the_fermi_level_percent": {"Hf 5d": 82, "Te 5p": 8, "P 3p": 3, "Te 5s": 1, "the rest": 6}, "states_at_the_fermi_level_per_eV_per_atom_of_its_element": {"Hf 5d": 0.55, "P 3p": 0.047, "Te 5s": 0.014, "Te 5p": 0.1}}, "structure": {"cell": {"a": 3.871, "c": 12.869}, "sites": [["Hf", "4f", "1/3", "2/3", 0.5946], ["P", "2a", 0, 0, 0], ["Te", "2c", "1/3", "2/3", 0.25]], "relaxed_in": "r²SCAN", "starting_structure": "a guess, made by putting other elements into another crystal's structure, and relaxing or resizing it with learned potentials"}, "ground_state": {"method": "r²SCAN", "program": "our DFT code", "energy_above_hull_meV_per_atom": 18, "magnetic_order": "none"}, "notes_on_the_results": {"notes": ["Part of Hf 5d lies far down, among the s bands, which pull its lower mark down to −9.2 eV, so that isn't given as a value.", "Within 1.5 eV of the Fermi level the density of states, per eV and atom and averaged over about 0.1 eV, is highest (1.13) at the upper end of that range. Within 1.5 eV of the Fermi level it is lowest (0.22) at −0.85 eV."]}, "run_times": {"this_property": ["Our DFT code, r²SCAN single point with density of states (8 atoms, 363 k-points, 2,000-point k-mesh for the density of states): 35 s on 4 vCPUs (AMD EPYC)."]}}